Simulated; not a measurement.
{"formula": "Ra2B5O9I", "space_group": "Pnn2", "property": "a calculation that gave no result", "of": {"calculation": "the study of doping limits"}, "method": {"name": "the study of doping limits, for the crystal as relaxed in r²SCAN", "program": "VASP 6.6.1"}, "notes": ["The remaining notes are on the crystal's structure and ground state.", "Nearly all the compounds of Ra from which the hull is built are copies of like elements' compounds, so a missing competing phase is likelier than usual.", "The gap in r²SCAN is typically 20 to 30% too narrow, by our tests.", "With spin–orbit coupling a gap in r²SCAN is usually too narrow, so it needn't be nearer the real one than the gap without."], "caution": "The crystal's structure or ground state is in some doubt; see the notes after the results.", "structure": {"cell": {"a": 12.027, "b": 11.881, "c": 6.745}, "sites": [["Ra", "4c", 0.0218, 0.2125, 0], ["Ra", "4c", 0.2235, 0.5451, 0.1549], ["B", "4c", 0.0477, 0.7324, 0.4697], ["B", "4c", 0.1763, 0.2963, 0.5], ["B", "4c", 0.216, 0.7156, 0.6782], ["B", "4c", 0.232, 0.8121, 0.3431], ["B", "4c", 0.2571, 0.9851, 0.1334], ["O", "4c", 0.062, 0.2763, 0.418], ["O", "4c", 0.0923, 0.7193, 0.654], ["O", "4c", 0.1212, 0.7542, 0.3134], ["O", "4c", 0.1851, 0.2625, 0.7092], ["O", "4c", 0.1997, 0.4193, 0.4837], ["O", "4c", 0.2168, 0.9342, 0.3009], ["O", "4c", 0.2417, 0.7301, 0.8853], ["O", "4c", 0.2432, 0.0989, 0.0977], ["O", "4c", 0.2326, 0.3, 0.0496], ["I", "2a", 0, 0, 0.6393], ["I", "2b", 0, 0.5, -0.1325]], "relaxed_in": "r²SCAN", "starting_structure": "a guess, made by putting other elements into a known structure and scaling its cell"}, "ground_state": {"method": "r²SCAN", "program": "our DFT code", "energy_above_hull_meV_per_atom": 8, "magnetic_order": "none"}, "notes_on_the_results": {"notes": ["It was stopped before it finished.", "The remaining notes are on the crystal's structure and ground state.", "The crystal's relaxation moved far from the starting structure.", "The ground state's band edges weren't searched for again with spin–orbit coupling, so its gap with that may be too wide."]}, "run_times": {"this_calculation": ["Our DFT code, r²SCAN single point (68 atoms, 12 k-points): 42 s on 16 vCPUs (Intel Xeon).", "Our DFT code, HSE06 single point with band energies (68 atoms, 4 k-points, bands at 1 k-point): 6.4 min on 32 vCPUs (Intel Xeon).", "Our DFT code, r²SCAN single point with band energies (68 atoms, 45 k-points, bands at 4 k-points): 2.2 min on 16 vCPUs (Intel Xeon).", "Our DFT code, r²SCAN DFPT Γ-point phonons, permittivity and Born charges with their ground state (68 atoms, 12 k-points, 96-point k-mesh for the field's response in a reduced basis): 90 min on 32 vCPUs (Intel Xeon).", "Our DFT code, RPA@r²SCAN dielectric matrix at one q-point with its ground state (68 atoms, 2 k-points, 4,020 empty bands, 100 eV screening cutoff): 14 min on 16 vCPUs (Intel Xeon).", "Our DFT code, r²SCAN DFPT permittivity and Born charges with their ground state (68 atoms, 12 k-points, 96-point k-mesh for the field's response in a reduced basis): 9.2 min on 16 vCPUs (AMD EPYC).", "pydefect, finite-size charge corrections, 144 runs: 1 to 3 s each on 4 vCPUs, summing to 5.1 min.", "Our DFT code, DD-RSH-CAM's screened stand-in single point with band energies (68 atoms, 4 k-points, bands at 1 k-point): 8.0 min on 32 vCPUs (Intel Xeon).", "Our DFT code, DD-RSH-CAM single point (68 atoms, 4 k-points): 4.4 min on 32 vCPUs (Intel Xeon)."]}}